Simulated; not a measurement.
{"series": "Single impacts of Ar at 25 eV on Si(111), with one H on each top Si atom, after 5.2 exchanges per nm² of H for F, along the normal", "what_changes": "the aim", "about": "These values are gathered from the members' own records, and the series may have further members that aren't given here. A pair of members is compared in the methods that have both. The methods disagree on it if two put it in opposite orders, each by more than any stated margin, and it's otherwise too close to tell if one is within that margin. Signs are counted likewise. A percentage is null where the mean size is within the margin. Agreement between methods doesn't show that they're right.", "quantities": [{"quantity": "the share of its energy that the projectile takes away, in %", "methods_and_checks": ["Each value is from one trajectory of a neutral atom into a slab at rest, by Born–Oppenheimer dynamics in VASP in the functional that is named. It hasn't been checked against measurements. The periodic cells are small, which can change what leaves and the damage. Such cells were tested against much larger ones with Ar, on a learned potential. Where either cell lost an atom off its top, both lost as many in about 70%. The counts of broken bonds differed by 28% of their mean. Bonds are judged by distance."], "members": [{"member": "a point 0.1 Å from the highest Si atom", "note": "In r²SCAN: The Ar is reflected, and keeps 1.80 eV (7.2% of its energy). Knocked off the top: H. Once relaxed, atoms of the slab that have moved by over 1 Å: 1 Si (it began level with the host's top). The furthest move is 4.51 Å. Bonds between its remaining atoms that are broken: 3 Si–Si. New ones: 7 Si–Si (2.38 to 2.73 Å).", "r²SCAN": 7.2}, {"member": "point 1 of an evenly scattered sequence", "note": "In r²SCAN: The Ar is still trapped at the end, and once relaxed lies 1.5 Å beneath the host's top, 2.53 Å from the nearest Si. Nothing leaves within 532 fs. Once relaxed, atoms of the slab that have moved by over 1 Å: 1 F (it began 1.6 Å above the host's top). The furthest move is 7.69 Å. Bonds between its remaining atoms that are broken: 1 Si–Si and 1 Si–F. New ones: 1 Si–F (1.62 Å). Its own record lists a doubt.", "r²SCAN": 0.0}]}, {"quantity": "the projectile's greatest depth beneath the host's highest atom, in Å", "methods_and_checks": ["Each value is from one trajectory of a neutral atom into a slab at rest, by Born–Oppenheimer dynamics in VASP in the functional that is named. It hasn't been checked against measurements."], "members": [{"member": "a point 0.1 Å from the highest Si atom", "r²SCAN": 0.0}, {"member": "point 1 of an evenly scattered sequence", "note": "Its own record lists a doubt.", "r²SCAN": 2.25}]}, {"quantity": "the greatest kinetic energy of any of the slab's atoms, in eV", "methods_and_checks": ["Each value is from one trajectory of a neutral atom into a slab at rest, by Born–Oppenheimer dynamics in VASP in the functional that is named. It hasn't been checked against measurements."], "members": [{"member": "a point 0.1 Å from the highest Si atom", "r²SCAN": 7.16}, {"member": "point 1 of an evenly scattered sequence", "note": "Its own record lists a doubt.", "r²SCAN": 5.59}]}, {"quantity": "the potential energy at the step with the greatest force on the projectile, in eV", "methods_and_checks": ["Single points in VASP on structures from one r²SCAN trajectory for each member, counted from the slab at rest and the projectile far away. All the methods share those structures, and what an impact leaves is partly chance, so their agreement doesn't make a jump between members a trend. No such energy has been checked against a measurement."], "members": [{"member": "a point 0.1 Å from the highest Si atom", "r²SCAN": 7.43, "r²SCAN+rVV10": 7.32, "PBEsol": 7.01, "RPBE": 7.58}, {"member": "point 1 of an evenly scattered sequence", "note": "Its own record lists a doubt.", "r²SCAN": 4.59, "r²SCAN+rVV10": 4.47, "PBEsol": 4.35, "RPBE": 5.04}], "agreement": {"margin": 0.2, "all methods": {"on_each_member's_sign": {"agree": 2, "disagree": 0}, "on_each_pair's_order": {"agree": 1, "disagree": 0}}, "r²SCAN+rVV10 against r²SCAN": {"on_each_member's_sign": {"agree": 2, "disagree": 0}, "on_each_pair's_order": {"agree": 1, "disagree": 0}, "mean_difference": -0.115, "mean_absolute_difference_as_percent_of_the_mean_size": 1.9, "mean_absolute_difference_in_changes_between_members_as_percent_of_their_mean_size": 0.4}, "PBEsol against r²SCAN": {"on_each_member's_sign": {"agree": 2, "disagree": 0}, "on_each_pair's_order": {"agree": 1, "disagree": 0}, "mean_difference": -0.33, "mean_absolute_difference_as_percent_of_the_mean_size": 5.5, "mean_absolute_difference_in_changes_between_members_as_percent_of_their_mean_size": 6.3}, "RPBE against r²SCAN": {"on_each_member's_sign": {"agree": 2, "disagree": 0}, "on_each_pair's_order": {"agree": 1, "disagree": 0}, "mean_difference": 0.3, "mean_absolute_difference_as_percent_of_the_mean_size": 5.0, "mean_absolute_difference_in_changes_between_members_as_percent_of_their_mean_size": 10.6}}}, {"quantity": "the lasting energy of the relaxed slab and of all that left it, in eV", "methods_and_checks": ["Single points in VASP on structures from one r²SCAN trajectory for each member, counted from the slab at rest and the projectile far away. All the methods share those structures, and what an impact leaves is partly chance, so their agreement doesn't make a jump between members a trend. No such energy has been checked against a measurement. The periodic cells are small, which can change what leaves and the damage. Such cells were tested against much larger ones with Ar, on a learned potential. Where either cell lost an atom off its top, both lost as many in about 70%. The counts of broken bonds differed by 28% of their mean. Bonds are judged by distance."], "members": [{"member": "a point 0.1 Å from the highest Si atom", "note": "One k-point couples the damage to its periodic images, so each method's value includes +0.10 eV, by which a shifted 2×2 mesh changes r²SCAN's on the same structures.", "r²SCAN": 9.15, "r²SCAN+rVV10": 9.08, "PBEsol": 7.9, "RPBE": 8.23}, {"member": "point 1 of an evenly scattered sequence", "note": "One k-point couples the damage to its periodic images, so each method's value includes +0.14 eV, by which a shifted 2×2 mesh changes r²SCAN's on the same structures. Its own record lists a doubt.", "r²SCAN": 8.9, "r²SCAN+rVV10": 8.68, "PBEsol": 8.08, "RPBE": 9.11}], "agreement": {"margin": 0.3, "all methods": {"on_each_member's_sign": {"agree": 2, "disagree": 0}, "on_each_pair's_order": {"agree": 0, "disagree": 1}}, "r²SCAN+rVV10 against r²SCAN": {"on_each_member's_sign": {"agree": 2, "disagree": 0}, "on_each_pair's_order": {"agree": 0, "disagree": 0, "too_close_to_tell": 1}, "mean_difference": -0.145, "mean_absolute_difference_as_percent_of_the_mean_size": 1.6, "mean_absolute_difference_in_changes_between_members_as_percent_of_their_mean_size": null}, "PBEsol against r²SCAN": {"on_each_member's_sign": {"agree": 2, "disagree": 0}, "on_each_pair's_order": {"agree": 0, "disagree": 0, "too_close_to_tell": 1}, "mean_difference": -1.04, "mean_absolute_difference_as_percent_of_the_mean_size": 11.5, "mean_absolute_difference_in_changes_between_members_as_percent_of_their_mean_size": null}, "RPBE against r²SCAN": {"on_each_member's_sign": {"agree": 2, "disagree": 0}, "on_each_pair's_order": {"agree": 0, "disagree": 0, "too_close_to_tell": 1}, "mean_difference": -0.355, "mean_absolute_difference_as_percent_of_the_mean_size": 6.3, "mean_absolute_difference_in_changes_between_members_as_percent_of_their_mean_size": null}}}]}